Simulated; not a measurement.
{"reaction": "Ir(Me-amd)(CO) + Si2H6 → Ir(Me-amd)(SiH3)2(CO)", "what": "Oxidative addition in the gas: the metal inserts into the Si–SiH3 bond of Si2H6.", "abbreviations": {"Me-amd": "N,N'-dimethylacetamidinate, C4H9N2"}, "about": "One reaction of two uncharged molecules in the gas. The first is a precursor for atomic layer or chemical vapour deposition, a fragment of one or the product of its earlier exchanges, and the other a co-reactant, etchant, by-product or radical that it may meet. Such reactions run where doses overlap, and are only analogues of those on a surface. The reaction was listed by rule, so the same pair may react faster in another way, and its molecules may never have been made. Each is taken as a monomer, though some, such as BH3 and many of Al's, dimerise. Formulas show which atoms are joined, and no multiple bonds.", "method": {"program": "PySCF 2.15.1, in Gaussian basis sets with density fitting. Elements beyond Kr have scalar-relativistic core potentials, and lighter ones no relativity.", "search": "The learned potential OrbMol-v2 searched each molecule's shapes, conformers and spins. It sought the path from random guesses with the bonds half made, and by drawing the free molecules together, and followed each saddle down on both sides. Isomers of one complex are taken to interconvert freely.", "structures": "The lowest few forms of each molecule and the lowest path's saddles were relaxed in ωB97X-D3(BJ), in def2-TZVP with def2-SVP on C and H. So were that path's intermediates, and the reactants' complex and the deepest one where the potential binds them by over 34 kJ/mol, in one whole spin. That functional also gave the harmonic vibrations (by finite differences), the dipoles, the Mayer bond orders and the Hirshfeld charges, whose free atoms are spherical, spin-restricted Hartree–Fock ones.", "energies": "Single points on those structures in def2-TZVPD, with no counterpoise correction. ωB97M-V is the main method, and each molecule has the spin that is lowest in it. Open shells are unrestricted, and so is a singlet saddle, pair's complex or molecule with a partly filled d shell, where ωB97X-D3(BJ) finds that lower. Those states were tested for stability only in that functional, from which the others start. The d⁰ molecules of Cr, Ru and Os were tested too, unless a doubt says otherwise, but are taken as open shells only where all four functionals prefer that by 8 kJ/mol or more, since exact exchange favours it. Other singlet molecules are restricted and untested. r²SCAN has no exact exchange, and usually puts barriers too low. Spin–orbit coupling is left out, but for the levels of free O, OH and halogen atoms, which are from separate first-order PBE0 runs in our DFT code.", "thermal_terms": "Ideal gases at 1 bar, of rigid rotors with unscaled harmonic vibrations, each in one conformer. The entropy of modes under about 100 cm⁻¹ is damped by Grimme's formula. All the methods share these terms."}, "known_errors": ["Against measurements on small molecules, ωB97M-V missed three of our five marks. Its reaction enthalpies are off by 7 kJ/mol on average (8%) in 27 cases with no transition metal, which passed, and by 20 (24%) in 14 with one, which missed. Its 16 rates of abstraction are off threefold on average, which passed. Its 12 other rates are off twentyfold, and their changes between like cases by 106%, which missed. The worst are its only two of transition metals: Ti(NMe2)4 with NH3 is ten million times too slow, for no known reason, and Fe(CO)4 with H2, which changes spin, 20,000 times too fast. Its 20 activation energies are off by 7 kJ/mol (42%), which missed. In that order CCSD(T), which lacks that Ti case, is off by 6%, 16%, elevenfold, eightfold and 21%. Four more cases have no calculated rate. Nearly all the rates are of silanes and germanes, and none is of Mo, W, Ru, Rh or Ir, nor of an exchange between centres, a silylation, an addition to an oxo or a transfer of O.", "In 47 random cases with a rate, most of them small, a separate search from other random starts gave one over ten times higher in 1 (2%), by 300,000 times, and over ten times lower in 2.", "DFT refines only the potential's lowest saddle for a stage, unless that fails. "], "molecules": {"Ir(Me-amd)(CO)": {"spin": "singlet", "charges_e": ["Ir +0.06"], "dipole_D": 4.71, "symmetry_number": 1}, "Si2H6": {"spin": "singlet", "reacting_bonds": ["Si–Si 2.33 Å, order 0.95"], "charges_e": ["Si +0.20"], "dipole_D": 0.0, "symmetry_number": 6}, "Ir(Me-amd)(SiH3)2(CO)": {"spin": "singlet", "reacting_bonds": ["Ir–Si 2.32 Å, order 0.98", "Ir–Si 2.32 Å, order 0.97"], "charges_e": ["Ir +0.09"], "dipole_D": 5.63, "symmetry_number": 1}}, "the_parted_bond_in_the_product": "Si–Si 2.84 Å, order 0.23", "reaction_enthalpy_at_298_K_kJ_mol": {"ωB97M-V": -288.4, "PW6B95-D3(BJ)": -277.7, "PBE0-D3(BJ)": -286.7, "r²SCAN-D4": -291.4, "range": "13.7 kJ/mol, 5% of their mean size", "signs": "agree"}, "of_which_zero_point_kJ_mol": 8.4, "reaction_entropy_at_298_K_J_mol_K": -181.2, "ωB97M-V_reaction_free_energy_at_1_bar_kJ_mol": {"100 °C": -220.4, "200 °C": -201.9, "300 °C": -183.6, "400 °C": -165.4}, "paths": [{"whole_spin": "singlet", "tries": 288, "path": "None was found, which doesn't show that the reaction is slow."}], "run_times": ["search over shapes, conformers and spins, with the learned potential OrbMol-v2, 2 runs (8 to 18 atoms): 16 to 98 s each on 4 vCPUs (AMD EPYC, Intel Xeon).", "ωB97X-D3(BJ) relaxations and vibrations, and single points in four functionals, in PySCF (18 atoms): 2,534 s on 8 vCPUs (AMD EPYC).", "ωB97X-D3(BJ) relaxations and vibrations, and single points in four functionals, in PySCF (8 atoms): 60 s on 4 vCPUs (AMD EPYC).", "search over shapes, conformers and spins, with the learned potential OrbMol-v2 (26 atoms): 171 s on 16 vCPUs (AMD EPYC).", "ωB97X-D3(BJ) relaxations and vibrations, and single points in four functionals, in PySCF (26 atoms): 4,657 s on 16 vCPUs (Intel Xeon).", "search for a reaction's path, with the learned potential OrbMol-v2, 2 runs (26 atoms): 2,469 to 2,556 s each on 16 vCPUs (AMD EPYC)."]}